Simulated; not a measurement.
{"reaction": "InF3 + Zn(C2H5)2 → In(C2H5)F2 + Zn(C2H5)F", "what": "Exchange of ligands in the gas: F on In changes places with C2H5 on the Zn of Zn(C2H5)2.", "about": "One reaction of two uncharged molecules in the gas. The first is a precursor for atomic layer or chemical vapour deposition, a fragment of one or the product of its earlier exchanges, and the other a co-reactant, etchant, by-product or radical that it may meet. Such reactions run where doses overlap, and are only analogues of those on a surface. The reaction was listed by rule, so the same pair may react faster in another way, and its molecules may never have been made. Each is taken as a monomer, though some, such as BH3 and many of Al's, dimerise. Formulas show which atoms are joined, and no multiple bonds.", "method": {"program": "PySCF 2.15.1, in Gaussian basis sets with density fitting. Elements beyond Kr have scalar-relativistic core potentials, and lighter ones no relativity.", "search": "The learned potential OrbMol-v2 searched each molecule's shapes, conformers and spins. It sought the path from random guesses with the bonds half made, and by drawing the free molecules together, and followed each saddle down on both sides. Isomers of one complex are taken to interconvert freely.", "structures": "The lowest few forms of each molecule and the lowest path's saddles were relaxed in ωB97X-D3(BJ), in def2-TZVP with def2-SVP on C and H. So were that path's intermediates, and the reactants' complex and the deepest one where the potential binds them by over 34 kJ/mol, in one whole spin. That functional also gave the harmonic vibrations (by finite differences), the dipoles, the Mayer bond orders and the Hirshfeld charges, whose free atoms are spherical, spin-restricted Hartree–Fock ones.", "energies": "Single points on those structures in def2-TZVPD, with no counterpoise correction. ωB97M-V is the main method, and each molecule has the spin that is lowest in it. Open shells are unrestricted, and so is a singlet saddle, pair's complex or molecule with a partly filled d shell, where ωB97X-D3(BJ) finds that lower. Those states were tested for stability only in that functional, from which the others start. The d⁰ molecules of Cr, Ru and Os were tested too, unless a doubt says otherwise, but are taken as open shells only where all four functionals prefer that by 8 kJ/mol or more, since exact exchange favours it. Other singlet molecules are restricted and untested. r²SCAN has no exact exchange, and usually puts barriers too low. Spin–orbit coupling is left out, but for the levels of free O, OH and halogen atoms, which are from separate first-order PBE0 runs in our DFT code.", "CCSD(T)": "On restricted Hartree–Fock orbitals with a frozen core, in def2-TZVPP, plus MP2's change on going to def2-QZVPP. It isn't extrapolated to a complete basis. Transition metals' outer s and p shells, and the d shells of Ga to Br and In to I, are correlated in these valence bases with no counterpoise correction, which overbinds their saddles and complexes (by up to 26 kJ/mol, or 39%, in a few tests in MP2).", "thermal_terms": "Ideal gases at 1 bar, of rigid rotors with unscaled harmonic vibrations, each in one conformer. The entropy of modes under about 100 cm⁻¹ is damped by Grimme's formula. All the methods share these terms.", "rates": "Transition-state theory from the free reactants over each saddle, with Eckart's tunnelling. That is in series with their meeting, as hard spheres 5 Å across, and with the products' parting, by detailed balance with such a meeting (or for a single product, with its falling apart at kT/h). They're forward rates, in the limit of high pressure, with any complex in a steady state. An error of 10 kJ/mol changes one eightfold at 300 °C. The shared entropies' error can be tenfold too, and isn't in the spread."}, "known_errors": ["Against measurements on small molecules, ωB97M-V missed three of our five marks. Its reaction enthalpies are off by 7 kJ/mol on average (8%) in 27 cases with no transition metal, which passed, and by 20 (24%) in 14 with one, which missed. Its 16 rates of abstraction are off threefold on average, which passed. Its 12 other rates are off twentyfold, and their changes between like cases by 106%, which missed. The worst are its only two of transition metals: Ti(NMe2)4 with NH3 is ten million times too slow, for no known reason, and Fe(CO)4 with H2, which changes spin, 20,000 times too fast. Its 20 activation energies are off by 7 kJ/mol (42%), which missed. In that order CCSD(T), which lacks that Ti case, is off by 6%, 16%, elevenfold, eightfold and 21%. Four more cases have no calculated rate. Nearly all the rates are of silanes and germanes, and none is of Mo, W, Ru, Rh or Ir, nor of an exchange between centres, a silylation, an addition to an oxo or a transfer of O.", "In 47 random cases with a rate, most of them small, a separate search from other random starts gave one over ten times higher in 1 (2%), by 300,000 times, and over ten times lower in 2.", "DFT refines only the potential's lowest saddle for a stage, unless that fails. "], "molecules": {"InF3": {"spin": "singlet", "reacting_bonds": ["In–F 1.92 Å, order 0.91"], "charges_e": ["In +0.99"], "dipole_D": 0.01, "symmetry_number": 6}, "Zn(C2H5)2": {"spin": "singlet", "reacting_bonds": ["Zn–C 1.96 Å, order 0.97"], "charges_e": ["Zn +0.48"], "dipole_D": 0.13, "symmetry_number": 2}, "In(C2H5)F2": {"spin": "singlet", "reacting_bonds": ["In–C 2.12 Å, order 1.04"], "charges_e": ["In +0.78"], "dipole_D": 4.89, "symmetry_number": 1}, "Zn(C2H5)F": {"spin": "singlet", "reacting_bonds": ["Zn–F 1.76 Å, order 0.79"], "charges_e": ["Zn +0.56"], "dipole_D": 2.9, "symmetry_number": 1}}, "reaction_enthalpy_at_298_K_kJ_mol": {"ωB97M-V": -84.4, "PW6B95-D3(BJ)": -88.8, "PBE0-D3(BJ)": -86.9, "r²SCAN-D4": -85.7, "CCSD(T)": -79.0, "range": "9.8 kJ/mol, 12% of their mean size", "signs": "agree"}, "of_which_zero_point_kJ_mol": 3.0, "reaction_entropy_at_298_K_J_mol_K": 5.3, "ωB97M-V_reaction_free_energy_at_1_bar_kJ_mol": {"100 °C": -86.4, "200 °C": -86.9, "300 °C": -87.4, "400 °C": -87.9}, "paths": [{"whole_spin": "singlet", "tries": 80, "path": "The lowest found. A lower one may exist.", "stages": [{"no_barrier": "On the potential the free reactants can fall together into the products' complex with no barrier. ωB97X-D3(BJ) single points at 26 places on that approach, from +2 to -268 kJ/mol over those molecules in their lowest spins, show none over 4 kJ/mol, though one between two of them wouldn't show, and that functional and basis tend to bind more than ωB97M-V does."}], "lowest_complexes_found": [{"what": "the products' complex", "enthalpy_over_the_free_reactants_at_298_K_kJ_mol": {"ωB97M-V": -250.6, "PW6B95-D3(BJ)": -249.2, "PBE0-D3(BJ)": -243.9, "r²SCAN-D4": -253.3, "range": "9.4 kJ/mol, 4% of their mean size", "signs": "agree"}, "entropy_at_298_K_J_mol_K": -161.0, "parting": ["In–F 2.11 Å, order 0.35", "Zn–C 4.71 Å, order 0.00"], "forming": ["In–C 2.11 Å, order 1.06", "Zn–F 1.97 Å, order 0.41"], "other_bonds_between_the_two": ["F–Zn 1.97 Å, order 0.40"], "charge_on_the_first_reactants_atoms_e": -0.3}]}], "rates": {"no_saddle": "The methods enter only by the reaction's free energy, so their agreement says nothing of the rate's error.", "°C": [100, 200, 300, 400], "log10_rate_constant_cm3_per_molecule_and_s": {"hard spheres": [-9.6, -9.5, -9.5, -9.5]}, "ωB97M-V_log10_chance_per_collision": [0.0, 0.0, 0.0, 0.0], "ωB97M-V_limited_at_300_°C_by": "the reactants' meeting, so this is only a ceiling, and the need to line up can make the real rate far lower"}, "doubts": ["Some of these results are doubtful; see the notes after them."], "notes_on_the_results": {"doubts": ["At 100 °C and 1 bar a complex's free energy in ωB97M-V is 103 kJ/mol under both the free reactants' and the products'. So once collisions have cooled it the pair can be held there, and the products may come far more slowly than this rate, which counts only free reactants."]}, "run_times": ["search over shapes, conformers and spins, with the learned potential OrbMol-v2, 4 runs (4 to 15 atoms): 17 to 30 s each on 4 vCPUs (AMD EPYC).", "ωB97X-D3(BJ) relaxations and vibrations, and single points in four functionals, in PySCF, 2 runs (4 to 9 atoms): 51 to 162 s each on 4 vCPUs (AMD EPYC).", "ωB97X-D3(BJ) relaxations and vibrations, and single points in four functionals, in PySCF, 2 runs (10 to 15 atoms): 164 to 303 s each on 8 vCPUs (AMD EPYC).", "search for a reaction's path, with the learned potential OrbMol-v2 (19 atoms): 374 s on 16 vCPUs (Intel Xeon).", "ωB97X-D3(BJ) single points along a path, in PySCF (19 atoms): 464 s on 8 vCPUs (AMD EPYC).", "ωB97X-D3(BJ) relaxation of a complex, its vibrations, and single points in four functionals, in PySCF, 2 runs (19 atoms): 1,488 to 2,296 s each on 8 vCPUs (AMD EPYC).", "CCSD(T) in a triple-zeta basis, and MP2 in that and a quadruple-zeta one, in PySCF (4 atoms): 72 s on 4 vCPUs (AMD EPYC).", "CCSD(T) in a triple-zeta basis, and MP2 in that and a quadruple-zeta one, in PySCF (15 atoms): 1,568 s on 16 vCPUs (AMD EPYC).", "CCSD(T) in a triple-zeta basis, and MP2 in that and a quadruple-zeta one, in PySCF, 2 runs (9 to 10 atoms): 430 to 562 s each on 8 vCPUs (AMD EPYC)."]}